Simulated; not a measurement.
{"material": "amorphous Si₇₅Mg₁₆Sc₉ oxynitride with 21% N", "family": "silicate, aluminate and oxynitride glasses", "design": {"Al": 0, "Mg": 16, "Sr": 0, "La": 0, "Y": 0, "Sc": 9, "Ta": 0, "Ti": 0, "nitrogen": 21}, "nominal_atomic_percent": {"Si": 28.58, "Mg": 6.1, "Sc": 3.43, "O": 48.9, "N": 13.0}, "method": "One small cell of this glass, which a learned potential quenched from the melt. r²SCAN in the DFT code relaxed the atoms without spin, in a cell whose volume the potential had set, and HSE06 was run on the result. A gap lies between a cell's highest filled and lowest empty levels at Γ, so tail and defect states count. The formation energy is from the elements' crystals and O₂ and N₂ molecules, with no correction. The quench is many orders of magnitude faster than any real melt's, and the glass has no hydrogen or pores, so a deposited film may be denser or lighter. This composition may crystallise, unmix or lose nitrogen when it is really melted.", "check_against_measurements": "None of these values has been checked against measurements.", "atoms_in_the_cell": {"Mg": 5, "N": 11, "O": 41, "Sc": 3, "Si": 24}, "shows_crystalline_order": false, "formation_energy_ev_per_atom": -2.559, "r2scan_gap_ev": 3.468, "hse06_gap_ev": 4.748, "relaxation": {"converged": true, "steps": 7, "energy_change_ev": -0.115, "largest_force_left_ev_per_angstrom": 0.04}, "structure_from_the_learned_potential": {"cubic_cell_side_angstrom": 10.292, "positions_angstrom": {"Mg": [[2.855, 1.924, 8.918], [4.438, 5.087, 3.61], [3.201, 2.121, 4.144], [4.847, 3.067, 1.514], [8.055, 3.209, 0.949]], "N": [[5.213, 6.746, 7.667], [4.717, 6.411, 10.109], [9.361, 9.808, 1.774], [10.279, 6.221, 8.94], [5.595, 9.067, 6.116], [0.422, 9.962, 9.728], [9.849, 7.594, 5.126], [5.63, 9.082, 9.252], [1.359, 3.028, 2.839], [2.228, 8.145, 4.26], [3.39, 4.68, 1.668]], "O": [[8.445, 2.919, 2.921], [1.873, 8.066, 8.577], [2.765, 0.035, 8.258], [4.9, 1.641, 8.622], [1.16, 5.665, 3.978], [6.67, 0.16, 3.888], [7.335, 3.434, 5.347], [2.629, 5.563, 8.506], [1.524, 6.505, 6.476], [6.264, 3.114, 0.154], [3.098, 4.003, 4.63], [9.996, 3.781, 8.096], [5.815, 0.418, 1.299], [0.384, 9.472, 6.997], [6.159, 4.272, 3.089], [7.138, 3.069, 7.976], [7.445, 6.926, 9.302], [8.263, 9.614, 5.799], [9.314, 7.355, 0.937], [7.164, 6.879, 5.661], [1.567, 2.189, 7.503], [6.578, 1.163, 6.361], [0.204, 10.17, 4.502], [4.687, 1.756, 3.041], [1.667, 10.158, 2.446], [9.533, 1.89, 0.728], [8.001, 7.798, 3.295], [7.873, 0.206, 9.842], [2.26, 7.233, 0.977], [0.549, 3.546, 5.437], [4.608, 6.917, 4.926], [4.244, 6.874, 2.563], [3.0, 2.367, 0.548], [9.161, 1.96, 6.582], [1.039, 4.079, 0.233], [2.738, 0.491, 4.91], [4.478, 9.303, 3.229], [8.825, 4.843, 0.029], [6.99, 8.523, 1.136], [8.494, 5.339, 4.025], [4.735, 4.122, 8.463]], "Sc": [[10.053, 1.514, 2.72], [4.717, 10.14, 7.726], [1.032, 8.773, 1.08]], "Si": [[1.441, 6.608, 8.094], [8.863, 6.488, 9.899], [7.576, 3.985, 3.832], [5.837, 7.405, 9.192], [5.798, 2.963, 8.901], [2.157, 3.534, 1.33], [9.372, 0.342, 0.225], [5.393, 0.32, 2.881], [8.406, 8.422, 1.883], [5.677, 7.383, 6.14], [3.577, 6.294, 1.137], [1.312, 9.59, 8.343], [1.798, 9.842, 4.046], [3.886, 7.903, 3.785], [0.263, 2.818, 6.888], [1.138, 6.954, 4.966], [4.249, 5.652, 8.612], [1.502, 4.086, 4.214], [7.604, 2.429, 6.564], [6.535, 9.769, 0.179], [6.76, 10.082, 5.482], [9.796, 9.232, 5.677], [8.377, 6.859, 4.568], [10.265, 4.556, 9.452]]}}, "structure_relaxed_by_dft": {"cubic_cell_side_angstrom": 10.292, "positions_angstrom": {"Mg": [[2.826, 1.91, 8.929], [4.446, 5.038, 3.564], [3.177, 2.108, 4.149], [4.76, 2.935, 1.434], [8.03, 3.234, 0.976]], "N": [[5.219, 6.755, 7.675], [4.719, 6.417, 10.11], [9.39, 9.797, 1.748], [0.012, 6.22, 8.946], [5.598, 9.076, 6.146], [0.426, 10.027, 9.695], [9.851, 7.589, 5.149], [5.643, 9.076, 9.278], [1.344, 3.031, 2.818], [2.225, 8.143, 4.256], [3.387, 4.658, 1.633]], "O": [[8.457, 2.921, 2.949], [1.857, 8.108, 8.584], [2.794, 0.033, 8.233], [4.895, 1.65, 8.655], [1.152, 5.663, 4.005], [6.644, 0.184, 3.902], [7.342, 3.431, 5.369], [2.628, 5.593, 8.519], [1.544, 6.531, 6.487], [6.248, 3.118, 0.162], [3.088, 3.994, 4.605], [9.986, 3.799, 8.051], [5.799, 0.434, 1.31], [0.399, 9.512, 6.966], [6.196, 4.284, 3.117], [7.119, 3.072, 7.984], [7.463, 6.939, 9.3], [8.268, 9.615, 5.768], [9.307, 7.326, 0.944], [7.156, 6.89, 5.647], [1.53, 2.133, 7.516], [6.58, 1.152, 6.387], [0.201, 10.155, 4.452], [4.657, 1.745, 3.047], [1.703, 10.172, 2.427], [9.52, 1.899, 0.754], [8.027, 7.789, 3.296], [7.859, 0.248, 9.87], [2.283, 7.247, 0.982], [0.563, 3.493, 5.421], [4.601, 6.921, 4.949], [4.253, 6.844, 2.581], [2.959, 2.331, 0.557], [9.155, 1.945, 6.6], [1.052, 4.04, 0.168], [2.702, 0.491, 4.914], [4.469, 9.292, 3.247], [8.831, 4.826, 10.286], [7.004, 8.534, 1.149], [8.522, 5.334, 4.054], [4.714, 4.127, 8.48]], "Sc": [[10.044, 1.534, 2.716], [4.747, 10.147, 7.767], [1.082, 8.812, 1.044]], "Si": [[1.451, 6.645, 8.103], [8.882, 6.48, 9.893], [7.591, 3.986, 3.861], [5.845, 7.401, 9.204], [5.789, 2.979, 8.909], [2.14, 3.528, 1.311], [9.374, 0.351, 0.218], [5.367, 0.317, 2.889], [8.433, 8.417, 1.881], [5.672, 7.394, 6.144], [3.578, 6.288, 1.147], [1.323, 9.633, 8.313], [1.812, 9.84, 4.02], [3.883, 7.883, 3.786], [0.264, 2.796, 6.883], [1.145, 6.959, 4.976], [4.249, 5.664, 8.621], [1.499, 4.084, 4.206], [7.602, 2.421, 6.586], [6.543, 9.778, 0.203], [6.754, 10.082, 5.487], [9.805, 9.247, 5.648], [8.385, 6.858, 4.577], [10.264, 4.555, 9.417]]}}, "run_times": ["a learned potential's quench at 7 K/ps in LAMMPS, 4 melts to a run, 4 runs (399 to 401 atoms): 4,532 to 4,937 s each on 4 vCPUs (AMD EPYC).", "a learned potential's quench of 6 small cells in LAMMPS (81 atoms): 359 s on 4 vCPUs (AMD EPYC).", "r²SCAN relaxation, 6 runs (79 to 84 atoms): 18 to 73 s each on 16 vCPUs (AMD EPYC).", "r²SCAN single point, 6 runs (79 to 84 atoms): 8 to 15 s each on 16 vCPUs (AMD EPYC, Intel Xeon).", "HSE06 single point, 6 runs (79 to 84 atoms): 16 to 28 s each on 16 vCPUs (AMD EPYC, Intel Xeon)."]}